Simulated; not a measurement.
{"reaction": "WH2F4 + BH3 → WH3F3 + BH2F", "what": "Exchange of ligands in the gas: F on W changes places with H on the B of BH3.", "about": "One reaction of two uncharged molecules in the gas. The first is a precursor for atomic layer or chemical vapour deposition, a fragment of one or the product of its earlier exchanges, and the other a co-reactant, etchant, by-product or radical that it may meet. Such reactions run where doses overlap, and are only analogues of those on a surface. The reaction was listed by rule, so the same pair may react faster in another way, and its molecules may never have been made. Each is taken as a monomer, though some, such as BH3 and many of Al's, dimerise. Formulas show which atoms are joined, and no multiple bonds.", "method": {"program": "PySCF 2.15.1, in Gaussian basis sets with density fitting. Elements beyond Kr have scalar-relativistic core potentials, and lighter ones no relativity.", "search": "The learned potential OrbMol-v2 searched each molecule's shapes, conformers and spins. It sought the path from random guesses with the bonds half made, and by drawing the free molecules together, and followed each saddle down on both sides. Isomers of one complex are taken to interconvert freely.", "structures": "The lowest few forms of each molecule and the lowest path's saddles were relaxed in ωB97X-D3(BJ), in def2-TZVP with def2-SVP on C and H. So were that path's intermediates, and the reactants' complex and the deepest one where the potential binds them by over 34 kJ/mol, in one whole spin. That functional also gave the harmonic vibrations (by finite differences), the dipoles, the Mayer bond orders and the Hirshfeld charges, whose free atoms are spherical, spin-restricted Hartree–Fock ones.", "energies": "Single points on those structures in def2-TZVPD, with no counterpoise correction. ωB97M-V is the main method, and each molecule has the spin that is lowest in it. Open shells are unrestricted, and so is a singlet saddle, pair's complex or molecule with a partly filled d shell, where ωB97X-D3(BJ) finds that lower. Those states were tested for stability only in that functional, from which the others start. The d⁰ molecules of Cr, Ru and Os were tested too, unless a doubt says otherwise, but are taken as open shells only where all four functionals prefer that by 8 kJ/mol or more, since exact exchange favours it. Other singlet molecules are restricted and untested. r²SCAN has no exact exchange, and usually puts barriers too low. Spin–orbit coupling is left out, but for the levels of free O, OH and halogen atoms, which are from separate first-order PBE0 runs in our DFT code.", "CCSD(T)": "On restricted Hartree–Fock orbitals with a frozen core, in def2-TZVPP, plus MP2's change on going to def2-QZVPP. It isn't extrapolated to a complete basis. Transition metals' outer s and p shells, and the d shells of Ga to Br and In to I, are correlated in these valence bases with no counterpoise correction, which overbinds their saddles and complexes (by up to 26 kJ/mol, or 39%, in a few tests in MP2).", "thermal_terms": "Ideal gases at 1 bar, of rigid rotors with unscaled harmonic vibrations, each in one conformer. The entropy of modes under about 100 cm⁻¹ is damped by Grimme's formula. All the methods share these terms.", "rates": "Transition-state theory from the free reactants over each saddle, with Eckart's tunnelling. That is in series with their meeting, as hard spheres 5 Å across, and with the products' parting, by detailed balance with such a meeting (or for a single product, with its falling apart at kT/h). They're forward rates, in the limit of high pressure, with any complex in a steady state. An error of 10 kJ/mol changes one eightfold at 300 °C. The shared entropies' error can be tenfold too, and isn't in the spread."}, "known_errors": ["Against measurements on small molecules, ωB97M-V missed three of our five marks. Its reaction enthalpies are off by 7 kJ/mol on average (8%) in 27 cases with no transition metal, which passed, and by 20 (24%) in 14 with one, which missed. Its 16 rates of abstraction are off threefold on average, which passed. Its 12 other rates are off twentyfold, and their changes between like cases by 106%, which missed. The worst are its only two of transition metals: Ti(NMe2)4 with NH3 is ten million times too slow, for no known reason, and Fe(CO)4 with H2, which changes spin, 20,000 times too fast. Its 20 activation energies are off by 7 kJ/mol (42%), which missed. In that order CCSD(T), which lacks that Ti case, is off by 6%, 16%, elevenfold, eightfold and 21%. Four more cases have no calculated rate. Nearly all the rates are of silanes and germanes, and none is of Mo, W, Ru, Rh or Ir, nor of an exchange between centres, a silylation, an addition to an oxo or a transfer of O.", "In 47 random cases with a rate, most of them small, a separate search from other random starts gave one over ten times higher in 1 (2%), by 300,000 times, and over ten times lower in 2.", "DFT refines only the potential's lowest saddle for a stage, unless that fails. "], "molecules": {"WH2F4": {"spin": "singlet", "reacting_bonds": ["W–F 1.86 Å, order 1.04"], "charges_e": ["W +0.83"], "dipole_D": 0.91, "symmetry_number": 2}, "BH3": {"spin": "singlet", "reacting_bonds": ["B–H 1.20 Å, order 0.98"], "charges_e": ["B +0.18"], "dipole_D": 0.0, "symmetry_number": 6}, "WH3F3": {"spin": "singlet", "reacting_bonds": ["W–H 1.72 Å, order 0.82"], "charges_e": ["W +0.69"], "dipole_D": 1.42, "symmetry_number": 1}, "BH2F": {"spin": "singlet", "reacting_bonds": ["B–F 1.32 Å, order 1.21"], "charges_e": ["B +0.26"], "dipole_D": 0.79, "symmetry_number": 2}}, "reaction_enthalpy_at_298_K_kJ_mol": {"ωB97M-V": -68.3, "PW6B95-D3(BJ)": -65.0, "PBE0-D3(BJ)": -64.8, "r²SCAN-D4": -45.6, "CCSD(T)": -71.4, "range": "25.8 kJ/mol, 41% of their mean size", "signs": "agree"}, "of_which_zero_point_kJ_mol": 1.0, "reaction_entropy_at_298_K_J_mol_K": 28.4, "ωB97M-V_reaction_free_energy_at_1_bar_kJ_mol": {"100 °C": -78.9, "200 °C": -81.6, "300 °C": -84.3, "400 °C": -86.9}, "paths": [{"whole_spin": "singlet", "tries": 64, "path": "The lowest found. A lower one may exist.", "stages": [{"no_barrier": "On the potential the free reactants can fall together into the products' complex with no barrier. ωB97X-D3(BJ) single points at 17 places on that approach, from +10 to -104 kJ/mol over those molecules in their lowest spins, show none over 4 kJ/mol, though one between two of them wouldn't show, and that functional and basis tend to bind more than ωB97M-V does."}], "lowest_complexes_found": [{"what": "the products' complex", "enthalpy_over_the_free_reactants_at_298_K_kJ_mol": {"ωB97M-V": -149.1, "PW6B95-D3(BJ)": -141.2, "PBE0-D3(BJ)": -136.4, "r²SCAN-D4": -125.7, "range": "23.4 kJ/mol, 17% of their mean size", "signs": "agree"}, "entropy_at_298_K_J_mol_K": -150.9, "parting": ["W–F 2.15 Å, order 0.32", "B–H 4.01 Å, order 0.00"], "forming": ["W–H 1.68 Å, order 0.93", "B–F 1.53 Å, order 0.66"], "other_bonds_between_the_two": ["F–B 1.53 Å, order 0.66"], "charge_on_the_first_reactants_atoms_e": 0.1}, {"what": "the reactants' complex", "enthalpy_over_the_free_reactants_at_298_K_kJ_mol": {"ωB97M-V": -97.7, "PW6B95-D3(BJ)": -111.1, "PBE0-D3(BJ)": -117.6, "r²SCAN-D4": -121.7, "range": "24.0 kJ/mol, 21% of their mean size", "signs": "agree"}, "entropy_at_298_K_J_mol_K": -147.5, "parting": ["W–F 1.83 Å, order 1.12", "B–H 1.30 Å, order 0.51"], "forming": ["W–H 1.88 Å, order 0.43", "B–F 2.73 Å, order 0.00"], "other_bonds_between_the_two": ["W–B 2.38 Å, order 0.46", "H–B 1.35 Å, order 0.39"], "charge_on_the_first_reactants_atoms_e": 0.1}]}], "rates": {"no_saddle": "The methods enter only by the reaction's free energy, so their agreement says nothing of the rate's error.", "°C": [100, 200, 300, 400], "log10_rate_constant_cm3_per_molecule_and_s": {"hard spheres": [-9.2, -9.2, -9.1, -9.1]}, "ωB97M-V_log10_chance_per_collision": [0.0, 0.0, 0.0, 0.0], "ωB97M-V_limited_at_300_°C_by": "the reactants' meeting, so this is only a ceiling, and the need to line up can make the real rate far lower"}, "run_times": ["search over shapes, conformers and spins, with the learned potential OrbMol-v2, 4 runs (4 to 7 atoms): 12 to 19 s each on 4 vCPUs (AMD EPYC).", "ωB97X-D3(BJ) relaxations and vibrations, and single points in four functionals, in PySCF, 4 runs (7 atoms): 117 to 595 s each on 8 vCPUs (AMD EPYC).", "search for forms with the ligands in other places, with the learned potential OrbMol-v2, 2 runs (7 atoms): 33 to 34 s each on 4 vCPUs (Intel Xeon).", "ωB97X-D3(BJ) relaxations and vibrations, and single points in four functionals, in PySCF, 2 runs (4 atoms): 14 to 30 s each on 4 vCPUs (AMD EPYC).", "search for a reaction's path, with the learned potential OrbMol-v2 (11 atoms): 212 s on 16 vCPUs (AMD EPYC).", "ωB97X-D3(BJ) single points along a path, in PySCF (11 atoms): 195 s on 8 vCPUs (AMD EPYC).", "ωB97X-D3(BJ) relaxation of a complex, its vibrations, and single points in four functionals, in PySCF, 2 runs (11 atoms): 652 to 712 s each on 8 vCPUs (AMD EPYC, Intel Xeon).", "CCSD(T) in a triple-zeta basis, and MP2 in that and a quadruple-zeta one, in PySCF, 2 runs (7 atoms): 212 to 315 s each on 8 vCPUs (AMD EPYC).", "CCSD(T) in a triple-zeta basis, and MP2 in that and a quadruple-zeta one, in PySCF, 2 runs (4 atoms): 5 to 11 s each on 4 vCPUs (AMD EPYC)."]}